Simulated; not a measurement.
{"material": "Pa-3 FeS₂(100) on F-43m ZnS(100)", "family": "junctions of semiconductors and insulators", "design": {"substrate": "ZnS", "film": "FeS2", "fit": 1}, "method": "One abrupt interface between two stoichiometric slabs in vacuum, at 0 K, with the film strained to the substrate. Indices are on the axes of each space group's standard setting. Each crystal was relaxed beforehand in r²SCAN+rVV10 in VASP. The learned potential PET-MAD ranked its faces and endings, and with D3 chose the arrangement, and but for magnetic metals and some other magnets set the film's thinning and inner displacements and each slab's far face, which DFT holds as they are. r²SCAN+rVV10 in our DFT code (PAW, 480 eV, dipole correction) relaxed up to 6 Å on each side of the interface, and the same atoms of each slab alone, for up to three pairs of endings. The values are those of the pair with the highest work of separation less the cost of its two cuts, which is the potential's less what the bare slabs gain in DFT. Band edges are those of the unstrained bulk crystals in HSE06, plus any spin–orbit shift from r²SCAN in VASP, lined up by the atoms' potentials in each slab's middle, and followed to the interface along any field there.", "check_against_measurements": {"summary": "The valence offsets were compared with published measurements on 103 pairs, whatever face was measured, and the conduction offsets on 40, many of them derived from measured gaps. They were 0.91 and 0.93 eV off (root mean square). Half of the valence offsets were within 0.38 eV, but 19 missed by over 1 eV, and the worst by 3.9 eV. Sorted afterwards, those with a face that is said to be made neutral by a partly filled plane, or with a warning of a field, did no better than predicting no change, and those with a gap of over 6 eV were about 1.2 eV off. The work and the dipole are unchecked. About a fifth of the library was added after this comparison: most of its magnets, ordered alloys and semimetals, every crystal of over 24 atoms, and those with Pr, Nd or a noble gas.", "properties": {"valence offset": {"bar": "missed, with a mean error in a change of 0.92 eV, against a bar of 0.35 and 1.76 for predicting no change", "least_change_taken_as_resolved": "0.95 eV"}, "conduction offset": {"bar": "missed, with a mean error in a change of 0.70 eV, against a bar of 0.35 and 1.42 for predicting no change", "least_change_taken_as_resolved": "0.95 eV"}}}, "known_limit": "Our DFT code often warns that a k-mesh, which is shifted off Γ, lacks the crystal's symmetry. For 107 bulk crystals with that warning, the HSE06 gaps were within 0.1 eV of VASP's. Its effect on the slabs is untested.", "warnings": ["Nothing tests how far the two crystals would react in time, or whether this interface could be grown. Other faces, endings or oxygen contents can give very different values."], "caution": "Some of these results are doubtful; see the notes after them.", "substrate": {"formula": "ZnS", "space_group": "F-43m", "lattice_lengths_A": [5.37, 5.37, 5.37], "face": "(100)", "cells_in_the_ending": 2, "outer_planes_before_relaxing": "Zn, S₂ at 1.3 Å, Zn₂ at 2.7 Å", "on_the_relaxed_bare_face": "each element's outermost atom lies at a depth of 0.0 Å for Zn and 0.2 Å for S", "hse06_gap_eV": 3.4, "r2scan_rvv10_gap_without_spin_orbit_coupling_eV": 2.7, "spin_orbit_coupling_included": true, "bare_ionisation_energy_eV": 6.3, "bare_electron_affinity_eV": 2.89}, "film": {"formula": "FeS2", "space_group": "Pa-3", "lattice_lengths_A": [5.389, 5.389, 5.389], "face": "(100)", "cells_in_the_ending": 1, "outer_planes_before_relaxing": "S₂, Fe₂ at 0.6 Å, S₂ at 1.2 Å, S₂ at 2.7 Å", "on_the_relaxed_bare_face": "each element's outermost atom lies at a depth of 0.0 Å for S and 0.7 Å for Fe", "note": "The lattice lengths are the unstrained crystal's, and the bare levels the strained film's.", "hse06_gap_eV": 2.24, "r2scan_rvv10_gap_without_spin_orbit_coupling_eV": 0.92, "spin_orbit_coupling_included": false, "bare_ionisation_energy_eV": 6.44, "bare_electron_affinity_eV": 4.2}, "fit": "1 cell of FeS₂(100) on 2 of ZnS(100), with [001] along [001], in 28.8 Å² and 82 atoms; the film is strained by −0.4% and −0.4% in the plane and +0.3% along its normal", "values": {"valence_offset_eV": 0.1, "conduction_offset_eV": -1.07, "work_of_separation_J_per_m2": 0.91, "shortest_distance_across_A": 2.38, "interface_dipole_eV": 0.24, "alignment": "between types I and II, as the two valence edges are nearly level"}, "standard_errors": {}, "definitions": {"valence_offset_eV": "The film's valence edge less the substrate's.", "conduction_offset_eV": "The film's conduction edge less the substrate's.", "work_of_separation_J_per_m2": "The energy to part the interface into two relaxed slabs, with the film still strained.", "shortest_distance_across_A": "The shortest distance between an atom of the substrate and one of the film.", "interface_dipole_eV": "How far joining raises the film's levels against the substrate's, from where a common vacuum level puts them."}, "search": ["the learned potential PET-MAD, with D3's dispersion, relaxed 32 placings of 2 pairs of endings, and has a work of separation of 0.79 J/m² for this one", "ZnS(100) is made neutral by a partly filled outer plane, and ends, before relaxing and in 2 cells of its face, in Zn, S₂ at 1.3 Å, Zn₂ at 2.7 Å", "FeS₂ ends, before relaxing and in one cell of its face, in S₂, Fe₂ at 0.6 Å, S₂ at 1.2 Å, S₂ at 2.7 Å"], "other_endings": ["in the same DFT with ZnS ending in S, Zn₂ at 1.3 Å, S₂ at 2.7 Å, which ranks 0.29 J/m² behind: valence offset −0.17 eV, conduction offset −1.34 eV, dipole −1.82 eV and work of separation 0.91 J/m², with a bare ionisation energy of 8.09 eV for ZnS and Fe–S nearest across (its joined cell's furthest atom, of S, moved 1.03 Å)"], "bonding": "shortest distance across 2.38 Å (S–Zn, the film's atom first); contacts within 1.17 times their covalent radii and 0.7 Å of both atoms' shortest: S–Zn 3.5 per nm² at 2.38 Å, Fe–S 6.9 per nm² at 2.59–2.69 Å, Fe–Zn 3.5 per nm² at 2.74 Å", "structure": {"cell_A": [[3.798, 3.798, 0.0], [-3.798, 3.798, 0.0], [0.0, 0.0, 56.0]], "symbols": "Zn S S Zn Zn S S Zn Zn S S Zn Zn S S Zn Zn S S Zn Zn S S Zn Zn S S Zn S S Fe Fe S S S S Fe Fe S S S S Fe Fe S S S S Fe Fe S S S S Fe Fe S S S S Fe Fe S S S S Fe Fe S S S S Fe Fe S S S S Fe Fe S S", "substrate_atoms": 28, "positions_from_the_learned_potential_A": [[1.89, 1.9, 7.47], [-0.21, 1.9, 7.67], [0.2, 5.7, 7.67], [3.8, 3.8, 9.06], [-0.0, 3.8, 9.06], [1.9, 3.78, 10.41], [-1.9, 3.82, 10.41], [1.9, 1.9, 11.77], [-1.9, 1.9, 11.75], [-0.0, 1.9, 13.09], [0.0, 5.7, 13.09], [-3.8, 3.8, 14.43], [0.0, 3.8, 14.43], [1.9, 3.8, 15.78], [-1.9, 3.8, 15.78], [1.9, 1.9, 17.12], [-1.9, 1.9, 17.12], [0.0, 1.9, 18.46], [0.0, 5.7, 18.46], [3.77, 3.8, 19.8], [0.04, 3.8, 19.8], [1.9, 3.76, 21.2], [-1.89, 3.82, 21.09], [-1.88, 5.58, 22.57], [-1.88, 1.97, 22.41], [-0.09, 1.84, 23.84], [0.07, 5.84, 23.82], [0.67, 3.82, 24.35], [-2.15, 2.6, 48.53], [0.75, 3.5, 48.53], [-0.24, 1.67, 47.81], [-0.17, 5.4, 47.8], [-2.13, 4.41, 47.39], [2.55, 3.52, 47.38], [0.62, 5.4, 45.85], [-0.25, 2.47, 45.86], [1.63, 3.49, 45.24], [-2.15, 3.48, 45.24], [-1.14, 5.39, 44.62], [-0.26, 0.71, 44.62], [-2.16, 2.62, 43.18], [0.77, 3.49, 43.18], [-0.26, 1.59, 42.56], [-0.26, 5.39, 42.56], [-2.15, 4.36, 41.94], [2.52, 3.49, 41.94], [0.62, 5.39, 40.48], [-0.25, 2.46, 40.48], [1.64, 3.49, 39.86], [-2.15, 3.49, 39.86], [-1.13, 5.39, 39.23], [-0.26, 0.72, 39.23], [-2.16, 2.62, 37.78], [0.77, 3.49, 37.78], [-0.26, 1.59, 37.15], [-0.26, 5.39, 37.15], [-2.15, 4.36, 36.53], [2.52, 3.49, 36.53], [0.62, 5.39, 35.08], [-0.25, 2.46, 35.07], [1.64, 3.49, 34.45], [-2.15, 3.49, 34.45], [-1.13, 5.39, 33.83], [-0.26, 0.72, 33.83], [-2.16, 2.62, 32.37], [0.77, 3.49, 32.37], [-0.26, 1.59, 31.75], [-0.26, 5.39, 31.75], [-2.15, 4.36, 31.13], [2.52, 3.49, 31.13], [0.62, 5.39, 29.69], [-0.25, 2.47, 29.69], [1.64, 3.49, 29.07], [-2.15, 3.49, 29.06], [-1.13, 5.39, 28.44], [-0.25, 0.72, 28.44], [-2.16, 2.59, 26.95], [0.71, 3.48, 27.03], [-0.26, 1.52, 26.39], [-0.33, 5.4, 26.4], [-2.14, 4.32, 25.79], [2.48, 3.51, 25.85]], "relaxed_positions_A": [[1.89, 1.9, 7.47], [-0.21, 1.9, 7.67], [0.2, 5.7, 7.67], [3.8, 3.8, 9.06], [-0.0, 3.8, 9.06], [1.9, 3.78, 10.41], [-1.9, 3.82, 10.41], [1.9, 1.9, 11.77], [-1.9, 1.9, 11.75], [0.0, 1.9, 13.09], [0.0, 5.7, 13.09], [-3.8, 3.8, 14.43], [0.0, 3.8, 14.43], [1.9, 3.8, 15.78], [-1.9, 3.8, 15.78], [1.9, 1.9, 17.12], [-1.9, 1.9, 17.12], [0.0, 1.9, 18.46], [0.0, 5.7, 18.46], [3.77, 3.8, 19.8], [0.04, 3.8, 19.8], [1.9, 3.76, 21.19], [-1.89, 3.83, 21.09], [-1.88, 5.58, 22.58], [-1.87, 1.96, 22.41], [-0.09, 1.85, 23.85], [0.08, 5.87, 23.81], [0.64, 3.84, 24.38], [-2.15, 2.59, 48.57], [0.74, 3.49, 48.57], [-0.25, 1.67, 47.85], [-0.18, 5.4, 47.84], [-2.13, 4.4, 47.43], [2.55, 3.51, 47.42], [0.62, 5.39, 45.89], [-0.26, 2.47, 45.9], [1.63, 3.49, 45.28], [-2.16, 3.48, 45.28], [-1.15, 5.38, 44.66], [-0.26, 0.7, 44.66], [-2.16, 2.61, 43.22], [0.77, 3.49, 43.22], [-0.26, 1.59, 42.6], [-0.26, 5.38, 42.6], [-2.16, 4.36, 41.98], [2.51, 3.48, 41.98], [0.61, 5.38, 40.52], [-0.26, 2.46, 40.52], [1.64, 3.48, 39.9], [-2.16, 3.48, 39.9], [-1.13, 5.38, 39.27], [-0.26, 0.71, 39.27], [-2.16, 2.61, 37.82], [0.77, 3.49, 37.82], [-0.26, 1.59, 37.19], [-0.26, 5.38, 37.2], [-2.16, 4.36, 36.57], [2.51, 3.48, 36.57], [0.61, 5.38, 35.12], [-0.26, 2.46, 35.11], [1.64, 3.48, 34.49], [-2.16, 3.48, 34.49], [-1.13, 5.38, 33.87], [-0.26, 0.71, 33.87], [-2.16, 2.61, 32.41], [0.77, 3.49, 32.41], [-0.26, 1.59, 31.79], [-0.26, 5.38, 31.79], [-2.16, 4.36, 31.17], [2.51, 3.48, 31.17], [0.62, 5.39, 29.72], [-0.26, 2.46, 29.73], [1.63, 3.49, 29.11], [-2.16, 3.48, 29.1], [-1.14, 5.38, 28.47], [-0.26, 0.71, 28.47], [-2.16, 2.6, 26.97], [0.73, 3.48, 27.05], [-0.26, 1.52, 26.41], [-0.33, 5.39, 26.42], [-2.14, 4.34, 25.8], [2.48, 3.51, 25.86]], "largest_force_eV_per_A": 0.02}, "notes_on_the_results": {"warnings": ["ZnS's bare levels, and so the dipole, are those of its partly filled plane, and may be far from a real surface's. So may the line-up, where the crystals hardly bond."]}, "run_times": ["structure search with the learned potential PET-MAD and D3 (82 atoms): 212 s on 16 vCPUs (AMD EPYC).", "r²SCAN+rVV10 potentials and edges of a bulk crystal in our DFT code, 2 runs (2 to 12 atoms): 4 to 13 s each on 16 vCPUs (AMD EPYC).", "HSE06 band edges of a bulk crystal in our DFT code, 2 runs (2 to 12 atoms): 9 s each on 16 vCPUs (AMD EPYC, Intel Xeon).", "r²SCAN+rVV10 relaxation of a slab in our DFT code, 5 runs (28 to 82 atoms): 18 to 918 s each on 16 vCPUs (AMD EPYC, Intel Xeon).", "r²SCAN+rVV10 single point of a slab in our DFT code, 5 runs (28 to 82 atoms): 13 to 108 s each on 16 vCPUs (AMD EPYC, Intel Xeon)."]}